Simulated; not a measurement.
{"material": "amorphous Al₄₁Si₃₈Y₂₁ oxide", "family": "silicate, aluminate and oxynitride glasses", "design": {"Al": 41, "Mg": 0, "Sr": 0, "La": 0, "Y": 21, "Sc": 0, "Ta": 0, "Ti": 0, "nitrogen": 0}, "nominal_atomic_percent": {"Al": 15.24, "Si": 14.13, "Y": 7.81, "O": 62.83}, "method": "One small cell of this glass, which a learned potential quenched from the melt. r²SCAN in the DFT code relaxed the atoms without spin, in a cell whose volume the potential had set, and HSE06 was run on the result. A gap lies between a cell's highest filled and lowest empty levels at Γ, so tail and defect states count. The formation energy is from the elements' crystals and O₂ and N₂ molecules, with no correction. The quench is many orders of magnitude faster than any real melt's, and the glass has no hydrogen or pores, so a deposited film may be denser or lighter. This composition may crystallise or unmix when it is really melted.", "check_against_measurements": "None of these values has been checked against measurements.", "atoms_in_the_cell": {"Al": 12, "O": 49, "Si": 11, "Y": 6}, "shows_crystalline_order": false, "formation_energy_ev_per_atom": -3.163, "r2scan_gap_ev": 4.816, "hse06_gap_ev": 5.895, "relaxation": {"converged": true, "steps": 7, "energy_change_ev": -0.103, "largest_force_left_ev_per_angstrom": 0.04}, "structure_from_the_learned_potential": {"cubic_cell_side_angstrom": 10.116, "positions_angstrom": {"Al": [[6.537, 3.576, 7.176], [9.664, 8.186, 2.083], [0.497, 5.005, 8.423], [8.067, 4.909, 4.65], [3.388, 0.428, 2.871], [2.53, 8.356, 6.044], [9.323, 2.462, 6.646], [8.305, 9.349, 4.854], [7.642, 5.854, 2.24], [3.375, 6.28, 8.054], [2.549, 5.362, 4.942], [1.535, 2.796, 3.328]], "O": [[3.105, 8.893, 2.58], [5.377, 9.15, 0.744], [1.554, 8.431, 4.626], [5.84, 2.219, 0.131], [5.07, 0.393, 3.514], [10.08, 2.028, 3.213], [1.442, 4.479, 3.888], [0.368, 3.667, 7.277], [8.725, 4.649, 2.971], [7.406, 7.126, 7.054], [2.818, 1.757, 3.915], [4.173, 8.892, 5.593], [7.901, 2.569, 7.691], [2.283, 4.957, 8.397], [1.067, 7.196, 2.431], [0.49, 1.19, 6.73], [0.872, 1.436, 9.912], [3.721, 7.442, 9.32], [9.105, 6.116, 5.423], [9.333, 8.698, 6.301], [5.288, 1.274, 5.914], [9.857, 4.493, 9.94], [8.557, 0.92, 5.16], [5.056, 6.211, 7.344], [6.738, 4.821, 1.136], [3.119, 2.417, 9.341], [1.746, 3.222, 1.563], [4.414, 4.45, 0.054], [3.48, 4.047, 5.61], [7.033, 4.85, 8.375], [2.701, 6.611, 6.379], [6.893, 6.194, 3.789], [0.057, 9.333, 0.937], [4.875, 6.621, 1.46], [1.691, 9.095, 7.344], [7.279, 2.09, 3.153], [8.852, 3.304, 5.117], [6.335, 7.216, 9.478], [8.83, 6.802, 1.453], [3.316, 6.591, 3.901], [6.584, 8.988, 5.14], [8.636, 8.984, 3.223], [8.402, 1.191, 0.398], [9.924, 6.545, 7.919], [4.961, 3.159, 7.877], [9.498, 9.853, 8.586], [3.201, 1.092, 1.306], [6.5, 4.309, 5.561], [4.678, 4.234, 2.738]], "Si": [[0.254, 9.776, 7.24], [8.67, 2.077, 3.988], [5.12, 5.007, 1.419], [5.294, 10.014, 5.109], [9.744, 0.374, 10.071], [2.175, 2.027, 0.54], [4.675, 3.006, 9.462], [4.981, 7.701, 0.201], [2.289, 7.78, 3.341], [6.477, 6.351, 8.154], [9.028, 7.041, 6.708]], "Y": [[0.403, 5.139, 1.862], [5.006, 2.9, 4.371], [2.475, 2.96, 7.191], [5.436, 6.864, 5.159], [7.985, 3.35, 9.883], [6.548, 0.594, 1.535]]}}, "structure_relaxed_by_dft": {"cubic_cell_side_angstrom": 10.116, "positions_angstrom": {"Al": [[6.535, 3.549, 7.148], [9.698, 8.198, 2.11], [0.485, 4.992, 8.398], [8.062, 4.913, 4.627], [3.366, 0.42, 2.876], [2.53, 8.364, 6.062], [9.305, 2.435, 6.622], [8.321, 9.368, 4.879], [7.666, 5.887, 2.224], [3.391, 6.256, 8.06], [2.521, 5.351, 4.965], [1.513, 2.798, 3.325]], "O": [[3.134, 8.87, 2.635], [5.403, 9.131, 0.739], [1.549, 8.414, 4.654], [5.832, 2.264, 0.128], [5.066, 0.431, 3.493], [10.071, 2.007, 3.227], [1.423, 4.481, 3.889], [0.371, 3.656, 7.241], [8.746, 4.675, 2.948], [7.408, 7.116, 7.07], [2.803, 1.76, 3.907], [4.163, 8.926, 5.57], [7.903, 2.557, 7.688], [2.272, 4.938, 8.383], [1.091, 7.192, 2.446], [0.46, 1.162, 6.754], [0.857, 1.474, 9.891], [3.712, 7.423, 9.33], [9.085, 6.136, 5.401], [9.336, 8.699, 6.324], [5.329, 1.295, 5.882], [9.849, 4.495, 9.917], [8.534, 0.947, 5.18], [5.065, 6.205, 7.333], [6.764, 4.837, 1.135], [3.128, 2.438, 9.368], [1.744, 3.22, 1.563], [4.464, 4.51, 10.101], [3.437, 4.02, 5.626], [7.044, 4.827, 8.348], [2.708, 6.62, 6.4], [6.878, 6.18, 3.77], [0.111, 9.415, 1.035], [4.876, 6.614, 1.471], [1.708, 9.109, 7.37], [7.273, 2.094, 3.151], [8.836, 3.317, 5.111], [6.319, 7.158, 9.497], [8.862, 6.83, 1.437], [3.315, 6.571, 3.929], [6.581, 9.002, 5.103], [8.691, 8.939, 3.29], [8.407, 1.199, 0.413], [9.948, 6.54, 7.887], [4.946, 3.16, 7.857], [9.52, 9.808, 8.653], [3.15, 1.036, 1.296], [6.481, 4.289, 5.535], [4.667, 4.167, 2.65]], "Si": [[0.256, 9.758, 7.291], [8.658, 2.088, 3.988], [5.143, 5.007, 1.389], [5.3, 10.036, 5.093], [9.761, 0.386, 10.115], [2.169, 2.022, 0.547], [4.673, 3.041, 9.444], [4.976, 7.687, 0.206], [2.298, 7.769, 3.375], [6.475, 6.329, 8.158], [9.02, 7.037, 6.703]], "Y": [[0.415, 5.165, 1.846], [4.977, 2.891, 4.339], [2.452, 2.936, 7.224], [5.422, 6.894, 5.14], [7.991, 3.354, 9.877], [6.503, 0.641, 1.515]]}}, "run_times": ["a learned potential's quench at 7 K/ps in LAMMPS, 4 melts to a run, 4 runs (398 to 401 atoms): 4,666 to 4,752 s each on 4 vCPUs (AMD EPYC).", "a learned potential's quench of 6 small cells in LAMMPS (78 atoms): 250 s on 4 vCPUs (AMD EPYC).", "r²SCAN relaxation, 6 runs (78 atoms): 32 to 46 s each on 16 vCPUs (AMD EPYC, Intel Xeon).", "r²SCAN single point, 6 runs (78 atoms): 7 to 11 s each on 16 vCPUs (AMD EPYC).", "HSE06 single point, 6 runs (78 atoms): 10 to 34 s each on 16 vCPUs (AMD EPYC, Intel Xeon)."]}